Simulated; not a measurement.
{"property": "local vibrational modes of a defect", "host": "silicon", "formula": "Si", "defect": "Ga on a site of Si paired with an interstitial Li", "symbol": "Ga_Si–Li_i", "charge": "0", "space_group_of_the_host": "Fd-3m", "series": ["Local modes of an interstitial Li paired with another defect, in silicon", "Local modes of Ga_Si–Li_i in silicon, by charge", "Local modes of Ga_Si–Li_i(0) across hosts"], "method": "Every value is calculated by DFT, and not measured, in the plane-wave PAW program VASP 6.6.1, and is in the meta-GGA r²SCAN unless it's under another method's name. The cell has 216 sites, on the lattice of r²SCAN in our DFT code, with one mean-value k-point, a cutoff of 500 eV and the PAW files Ga_d_GW, Li_sv_GW and Si. Each run began with a rough one in PBEsol. The form and spin that it starts from were the lowest at this charge in HSE06, in a search of many sites, shapes and spins in our DFT code, on an earlier build, in which this charge is stable for some Fermi levels. That leaves out states whose carrier spreads into the host's bands. Such a search misses a lower form in about 4% of cases. r²SCAN relaxed that start, and moved the light atom (Li#1) by ±0.02 Å along three axes. The other force constants began as the perfect supercell's in r²SCAN, with guessed springs for new bonds. Those that a local mode needs were then calculated, by further moves along it, until at least 95% of it lay along calculated moves. That analysis is by our own code. To compare methods, r²SCAN, the screened hybrid HSE06 and the GGAs PBEsol and RPBE were each set to relax the defect in a cell of 64 sites with one k-point, and to move one light atom there along its stiffest axis. All keep that one lattice. Each method's own would change its values. There is no dispersion term, spin–orbit coupling, temperature or zero-point expansion of the lattice.", "lab_check": "For modes of heavier atoms, r²SCAN passed a check against 45 measured lines in semiconductors, with none in an oxide. It found no mode for one. Its harmonic values of the rest were 2.0% off on average and 9% at worst, and its changes between defects in one host were 8% off, with the right sign in 269 of the 270 that were over 3%. HSE06 was about 2% off, and PBEsol and RPBE 3 to 4% too low. Over both H and heavier atoms, 45 isotope shifts were 4.6% off. Most of the measured lines were read in abstracts, reviews and tables, and no mode in a gap of the host's bands was among them.", "known_error": "In four defects in silicon, a 2×2×2 k-mesh changed the local modes in this cell by at most 1.3%. But it changed the two of H beside Pt by 6% and 25%, and H beside Ag didn't converge on it, so a defect with a deep level and a soft bond can be much further off. Harder PAW files at 950 eV changed 115 defects' modes by 0.5% on average and 7% at most. Moving every atom changed three defects' by at most 0.2%. A mode near a band's edge can count as local in one cell and not in another, and one can be missed if it's weakly localised, above all in a gap, or if it lies mostly on a displaced neighbour. Under 1,000 cm⁻¹ HSE06's values, which come from its forces, are now and then rough. ", "definitions": "A local mode here lies outside the perfect crystal's phonon bands (over 1% above their top, or in a gap and 2.5% clear of them), and has at least 30% of its kinetic energy on the light atoms and their neighbours. The defect's other atoms may have modes of their own, which are given apart, and only where they were calculated and lie over 2% above the bands. The point group is that of the atoms within about 3 Å of the defect, to 0.05 Å. Modes that it makes degenerate are given as one, at their mean, since the cell's shape and its k-points can split them, and can lower the point group too. Wavenumbers are harmonic unless they're called anharmonic, and are for each element's commonest isotope. Whether a mode shows in infrared absorption or Raman scattering isn't calculated. A light atom's force constants and own wavenumbers are with every other atom held, along its three principal axes, and aren't lines of a spectrum. Its quartiles are those of the wavenumbers among which its kinetic energy along that axis is shared once all atoms move. Inside the host's bands these are rough, since they rest mostly on the perfect crystal's force constants, and are no sharp lines. A small v is a vacancy.", "structure_in_r²SCAN": {"shape": "One Ga lies on a 4-fold site of Si, with 4 Si at 2.34 to 2.43 Å and 1 Li at 2.39 Å. One Li lies between the sites, with 1 Ga at 2.39 Å and 9 Si at 2.48 to 2.79 Å. Those two atoms are 2.39 Å apart.", "point_group": "C3v", "atoms_Å": {"Li#1": "0.000 0.000 0.000", "Ga#2": "1.381 1.379 1.379", "Si#3": "-1.460 1.367 -1.462", "Si#4": "1.369 -1.462 -1.461", "Si#5": "-1.461 -1.463 1.370", "Si#6": "-0.066 2.698 -0.065", "Si#7": "-0.065 -0.067 2.699", "Si#8": "2.700 -0.068 -0.065", "Si#9": "-0.050 -0.052 -2.784", "Si#10": "-2.784 -0.052 -0.050", "Si#11": "-0.051 -2.785 -0.050"}, "largest_force_left_eV/Å": 0.009}, "electrons_in_r²SCAN": {"net_spin_μB": 0, "least_gap_within_one_spin_at_the_k_point_eV": 1.08, "energies_of_other_net_spins_above_it_unrelaxed_with_64_sites_and_one_k_point_eV": {"2 μB": 1.24}}, "top_of_the_host's_phonon_bands_in_r²SCAN": "519 cm⁻¹, from the force constants of a perfect cell of 216 sites.", "local_modes": "In r²SCAN none was found about Li#1, whose motion is shared among the host's own modes, or only weakly localised.", "light_atoms_in_r²SCAN": [{"atom": "Li#1", "neighbours_Å": {"Ga#2": 2.39, "Si#3": 2.478, "Si#4": 2.479, "Si#5": 2.48, "Si#6": 2.699, "Si#7": 2.7, "Si#8": 2.701, "Si#10": 2.785, "Si#9": 2.785, "Si#11": 2.786}, "principal_axes": [{"axis": "-0.58 -0.56 -0.59", "force_constant_eV/Å²": 4.47, "own_wavenumber_cm⁻¹": 416, "quartiles_cm⁻¹": [400, 420, 450]}, {"axis": "-0.61 0.78 -0.15", "force_constant_eV/Å²": 3.7, "own_wavenumber_cm⁻¹": 379, "quartiles_cm⁻¹": [320, 360, 390]}, {"axis": "-0.54 -0.27 0.79", "force_constant_eV/Å²": 3.68, "own_wavenumber_cm⁻¹": 378, "quartiles_cm⁻¹": [320, 360, 390]}]}], "own_wavenumber_of_Li#1_along_its_stiffest_axis": {"by_method_with_64_sites_and_one_k_point_cm⁻¹": {"r²SCAN": 417, "HSE06": 417, "PBEsol": 412, "RPBE": 419}, "methods'_range_as_%_of_their_mean": 1.5}, "bonds_by_method_with_64_sites_and_one_k_point_Å": {"Li#1–Ga#2": {"r²SCAN": 2.385, "HSE06": 2.389, "PBEsol": 2.392, "RPBE": 2.399}}, "host_crystal": {"primitive_cell_Å": ["0.0000 2.7221 -2.7221", "-2.7221 -2.7221 0.0000", "0.0000 2.7221 2.7221"], "supercell_matrices": {"216 sites": [[-3, -6, -3], [-3, 0, 3], [-3, 0, -3]], "64 sites": [[-2, -4, -2], [-2, 0, 2], [-2, 0, -2]]}}, "run_times": ["r²SCAN relaxation, force constants and local modes, in VASP, in the main cell (217 atoms): 5,847 s on 32 vCPUs (Intel Xeon).", "r²SCAN relaxation and displacements, in VASP, in the small cell (65 atoms): 494 s on 16 vCPUs (AMD EPYC).", "HSE06 relaxation and displacements, in VASP, in the small cell (65 atoms): 814 s on 16 vCPUs (Intel Xeon).", "PBEsol relaxation and displacements, in VASP, in the small cell (65 atoms): 67 s on 16 vCPUs (Intel Xeon).", "RPBE relaxation and displacements, in VASP, in the small cell (65 atoms): 70 s on 16 vCPUs (Intel Xeon).", "r²SCAN single point at another spin, in VASP, in the small cell (65 atoms): 121 s on 16 vCPUs (Intel Xeon)."]}